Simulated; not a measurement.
{"property": "migration barrier, by several methods", "host": "Ge", "host_structure": "diamond-cubic", "defect": "interstitial V", "charge": 1, "unpaired_electrons": 4, "definition": "The highest point of the lowest path that was found on which the guest can travel without end in at least one direction, counted from the defect's lowest form (a form is a relaxed local minimum), at a fixed charge and spin. As for diffusion in equilibrium, the path needn't pass through that form, though a guest that starts there has to get out of it first. The guest may take a host atom's site while that atom stays beside it (within 3.3 Å for the lowest form, unless the path has a lower one, and about 4.7 Å on the way, or 0.3 Å more in the larger cell). It leaves out the energy to form the defect, and any trapping at others. That path is r²SCAN's, for travel in all three dimensions. A rough first look in r²SCAN tried the charges +2, +1 and 0, and set aside 0, for which it had no lowest form that held its carriers. This one was taken as the lowest of the rest over part of the gap. It needn't be the stable one at a given Fermi level.", "in_every_method": "The structures are r²SCAN's, in fixed supercells on the host's r²SCAN lattice, and the other methods' values are at those. A method shares the doubts of those that it builds on. There is no zero-point, thermal or spin–orbit term, and the two functionals have no added dispersion term. The number of unpaired electrons is held. A charged cell has a uniform background, and no correction, which would nearly cancel in a barrier.", "check_against_measurements": "The measured barriers were of guests and vacancies, mostly in silicon, all under 2.1 eV, and none of a halogen. RPA+ and CCSD(T) came no nearer than r²SCAN. The search can miss a lower form or path, which no later method would mend, and a measured barrier can include trapping or be along a harder direction.", "methods": [{"method": "r²SCAN", "program": "dft", "how": "Plane-wave PAW DFT, on the host's r²SCAN lattice, with the supercell fixed and all atoms free. Forms were relaxed from many starts and joined by climbing-image elastic bands, in r²SCAN at 420 eV, in 64 sites with 2×2×2 k-points. The search then went on from its low forms and hops in 216 sites with one mean-value k-point. In all it took 41 relaxations and 11 bands in r²SCAN. r²SCAN's barrier is from single points on the deciding structures, at 520 eV with 2×2×2 k-points. Those runs were made earlier, and aren't among the times below.", "known_error": "It missed 20 measured barriers in covalent semiconductors by 0.11 eV on average (at worst 0.75 too low).", "barrier_eV": 0.66}, {"method": "HSE06", "program": "dft", "how": "r²SCAN's value, plus the change from r²SCAN to HSE06 in self-consistent single points, in 64 sites at 520 eV with 2×2×2 k-points.", "known_error": "It missed 20 measured barriers in covalent semiconductors by 0.14 eV on average (at worst 0.76 too low).", "barrier_eV": 0.67}, {"method": "RPA+ on r²SCAN's orbitals", "program": "dft", "how": "r²SCAN's value, plus the change from r²SCAN to exact exchange with random-phase correlation and a local short-range correction, evaluated once on r²SCAN's orbitals. That is for the whole cell of 64 sites at 500 eV, without the cores' correlation, at the one k-point (½, ½, 0).", "known_error": "It missed 19 measured barriers in covalent semiconductors by 0.11 eV on average (at worst 0.78 too low). Another k-point moved its change by up to 0.24 eV in a test with a small gap, and by 0.03 or less in four others.", "doubts": ["Some of these results are doubtful; see the notes after them."], "barrier_eV": 0.6, "each_run_with_its_scf": ["50.9 minutes on 60 vCPUs, with 34 GiB", "45.0 minutes on 60 vCPUs, with 34 GiB"], "notes_on_the_results": {"doubts": ["r²SCAN's gap at that k-point is only 0.50 eV in one structure, and the RPA is unsure at small gaps."]}}, {"method": "RPA+ on HSE06's orbitals", "program": "dft", "how": "HSE06's value, plus the change from HSE06 to exact exchange with random-phase correlation and a local short-range correction, evaluated once on HSE06's orbitals. That is for the whole cell of 64 sites at 500 eV, without the cores' correlation, at the one k-point (½, ½, 0).", "known_error": "It missed 20 measured barriers in covalent semiconductors by 0.11 eV on average (at worst 0.77 too low). Other k-points moved its change by up to 0.05 eV in five hops in Si and Ge.", "doubts": ["Some of these results are doubtful; see the notes after them."], "barrier_eV": 0.64, "each_run_with_its_scf": ["38.3 minutes on 60 vCPUs, with 49 GiB", "39.3 minutes on 60 vCPUs, with 49 GiB"], "notes_on_the_results": {"doubts": ["The program warned of gap_may_close, as given below."]}}, {"method": "CCSD(T) embedded in RPA+", "program": "dft", "how": "The value in RPA+ on HSE06's orbitals, plus the change when coupled cluster with singles, doubles and perturbative triples replaces it for a region around the defect, in the same cell and at the same k-point. It keeps about 8 to 11 virtual natural orbitals for each occupied one, with an MP2 correction for more. The rest of the crystal stays in RPA+.", "known_error": "It missed 20 measured barriers in covalent semiconductors by 0.11 eV on average (at worst 0.73 too low). A larger region or more virtual orbitals moved it by up to 0.03 eV in five simple closed-shell hops.", "why_null": "It wasn't run, since a region of whole shells, with all the nearest neighbours of the atoms that change, would have over about 33 occupied orbitals, the limit that was set for these machines' memory.", "barrier_eV": null}], "warnings_in_those_runs": {"gap_may_close": "In an SCF for embedding: The band gap may be spurious or overestimated because this calculation uses exact exchange with too few k-points."}, "structures": {"about": "r²SCAN's places in the smaller cell, in Å, of the atoms near the change, at the minimum and then at the saddle, where like atoms are paired by nearness. The saddle needn't lie beside the minimum, so the arrows needn't show a single hop, and an atom's periodic image may be nearer to the guest than the place that is shown.", "unit_cell_ang": [[5.675, 0.0, 0.0], [0.0, 5.675, 0.0], [0.0, 0.0, 5.675]], "supercell_ang": [[0.0, -11.35, 0.0], [-11.35, 0.0, 0.0], [0.0, 0.0, -11.35]], "atoms": ["V 0.00 0.00 0.00 → -0.56 -0.71 0.71", "Ge -2.73 0.00 0.00 → -2.80 0.03 -0.03", "Ge 1.63 -1.45 1.45 → 1.68 -1.45 1.45", "Ge -1.37 -1.51 -1.51 → -1.28 -1.52 -1.59", "Ge 0.14 0.01 2.86 → 0.15 0.10 3.01", "Ge -1.37 1.51 1.51 → -1.28 1.59 1.52", "Ge 0.14 -2.86 -0.01 → 0.15 -3.01 -0.10", "Ge 1.63 1.45 -1.45 → 1.53 1.38 -1.38", "Ge 0.14 2.86 0.01 → 0.15 2.88 0.01", "Ge 0.14 -0.01 -2.86 → 0.15 -0.01 -2.88", "Ge 3.04 0.00 0.00 → 3.02 0.00 0.00"]}, "run_times": ["r²SCAN single point, in the DFT code, 2 runs (65 atoms): 61 to 96 s each on 16 vCPUs (AMD EPYC).", "HSE06 single point, in the DFT code, 2 runs (65 atoms): 547 to 1,313 s each on 16 vCPUs (AMD EPYC).", "RPA+ single point on r²SCAN's orbitals, in the DFT code, 2 runs (65 atoms): 2,702 to 3,056 s each on 60 vCPUs (Intel Xeon).", "RPA+ single point on HSE06's orbitals, in the DFT code, 2 runs (65 atoms): 2,300 to 2,358 s each on 60 vCPUs (AMD EPYC)."]}